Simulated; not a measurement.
{"property": "how strain changes a point defect's energies", "host": "zinc-blende AlAs", "formula": "AlAs", "defect": "Sn on a site of Al", "symbol": "Sn_Al", "method": "Plane-wave PAW DFT, in a supercell of 256 sites with one k-point away from Γ, Gaussian smearing of 0.01 eV and no symmetry, at 0 K and without vibrations, dispersion or spin–orbit coupling. Each charge starts from its own lowest site, structure and spin, which a search of many sites, rebonded shapes and random moves had found in r²SCAN and HSE06, without strain. HSE06 relaxed the atoms to 0.005 eV/Å without strain, and to 0.01 at each strain of the series. DD-r²SCAN and r²SCAN each moved the atoms again, without strain. Each method has its own lattice and elastic constants, and its cutoff's middle is 390 eV in HSE06, 450 eV in DD-r²SCAN and 450 eV in r²SCAN. DD-r²SCAN is a dielectric-dependent global hybrid on r²SCAN, whose 12.1% of exact exchange is the inverse of r²SCAN's optical permittivity. G₀W₀ gives only the slope of the host's gap, on r²SCAN's orbitals and lattice and among 6×6×6 k-points. Each relaxed cell was searched for lower electronic states. A strained one starts from the unstrained structure and magnetic order, so another form may come lower under strain. Dipoles come from the stress less the perfect supercell's, averaged over the defect's own symmetry. Charged formation energies have Kumagai and Oba's correction, with r²SCAN's static permittivity and its slope in the strain. Their dipoles take the band edge's own slope, in place of the program's estimated offset.", "known_error": "Against measurements, and as a share of their mean size, HSE06 missed the volumes of 12 dopants in Si, Ge, GaAs and diamond by 20% on average, the pressure shifts of 16 levels in Si, Ge, GaAs and InP by 19%, and the traceless dipoles of 6 defects in Si and diamond by 26%, with every clear sign right. Most of those levels' shifts are largely the band's own. No other host was checked, and so no oxide or nitride.", "definitions": "Strain and stress are positive in tension. The conventional cell's a lies along x and its b in the plane of x and y, and tensors are listed as xx, yy, zz, yz, xz and xy. The elastic dipole is minus the formation energy's slope in the strain, with the atoms' chemical potentials fixed. The relaxation volume is that energy's slope in the pressure, where 1 Å³ is 6.24 meV/GPa. It's the crystal's change of volume at a fixed number of sites. An atom's listed neighbours are only its nearest, and may leave out bonds that are over about a tenth longer. A charged defect's values depend on where its electrons go, and have the Fermi level tied to the valence band's top unless they name the conduction band. Where a strain splits either edge, dipoles and slopes take its mean, while the series takes the highest valence state and the lowest conduction one. Under biaxial strain the crystal is a film on the named plane with a free face, and under uniaxial stress a bar along the named direction with free sides, both by linear elasticity.", "notes": [], "host_crystal": {"space_group": "F-43m", "a_b_c_Å": {"HSE06": [5.683, 5.683, 5.683], "DD-r²SCAN": [5.668, 5.668, 5.668], "r²SCAN": [5.679, 5.679, 5.679]}, "volume_per_atom_Å3": {"HSE06": 22.94, "DD-r²SCAN": 22.76, "r²SCAN": 22.89}, "bulk_modulus_GPa": {"HSE06": 76, "DD-r²SCAN": 78, "r²SCAN": 76}, "elastic_constants_in_HSE06_GPa": {"C11": 116, "C12": 55, "C44": 57}, "band_gap_eV": {"HSE06": 2.09, "DD-r²SCAN": 2.34, "r²SCAN": 1.81}, "gap_under_pressure_meV_per_GPa": {"HSE06": -21.4, "DD-r²SCAN": -18.2, "r²SCAN": -19.6, "G₀W₀": -13.2}, "dipole_to_add_per_unit_charge_for_the_conduction_band_in_HSE06_eV": [-1.6, -1.6, -1.6, 0.0, 0.0, 0.0]}, "states": [{"charge": 1, "net_spin_μB": 0, "structure_in_HSE06": {"point_group_within_0.04_Å": "-43m", "in_words": "One Sn has 4 As at 2.60 Å, and lies on a site of Al, which in the perfect crystal has 4 neighbours at a mean 2.46 Å.", "nearest_atoms_Å": ["Sn 0.00 0.00 0.00", "As -1.50 -1.50 -1.50", "As 1.50 1.50 -1.50", "As 1.50 -1.50 1.50", "As -1.50 1.50 1.50"]}, "Bader_charges_and_volumes_in_HSE06": "Sn +0.87 e and 23.6 Å³; the perfect host's Al +2.07 e and 7.4 Å³; the perfect host's As -2.07 e and 38.5 Å³", "elastic_dipole_eV": {"HSE06": [4.5, 4.5, 4.5, 0.0, 0.0, 0.0], "DD-r²SCAN": [4.6, 4.6, 4.6, 0.0, 0.0, 0.0], "r²SCAN": [4.7, 4.7, 4.7, 0.0, 0.0, 0.0]}, "relaxation_volume_Å3": {"HSE06": 9.6, "DD-r²SCAN": 9.4, "r²SCAN": 9.9}, "relaxation_volume_with_the_Fermi_level_at_the_conduction_band_Å3": {"HSE06": 6.1, "DD-r²SCAN": 6.5, "r²SCAN": 6.8}, "slopes_of_the_formation_energy": {"meV_per_%_of_biaxial_strain": {"(0 0 1)": {"HSE06": -47, "DD-r²SCAN": -48, "r²SCAN": -49}}, "meV_per_%_of_strain_under_uniaxial_stress": {"[1 1 0]": {"HSE06": -23, "DD-r²SCAN": -24, "r²SCAN": -24}}}}], "agreement_of_the_methods": "Each of the defect's volumes and slopes has 3 methods. Of the 4 that aren't close to zero, they agree on every sign, and their range is a median 5% of the largest size.", "series_in_HSE06": {"hydrostatic_pressure": {"volume_change_%": [-1.5, 0.0, 1.5], "pressure_GPa": [1.17, 0.0, -1.1], "band_gap_eV": [2.066, 2.091, 2.114], "charge_+1": {"change_in_formation_energy_meV": [70, 0, -66], "the_same_at_the_conduction_band_meV": [44, 0, -43], "mean_distance_from_Sn_to_its_4_nearest_As_Å": [2.588, 2.599, 2.611]}}, "biaxial_strain_on_(0 0 1)": {"strain_%": [-2.0, -1.0, 0.0, 1.0, 2.0], "stress_GPa": [-2.53, -1.23, 0.0, 1.15, 2.24], "volume_change_per_unit_strain": 1.05, "band_gap_eV": [1.918, 2.006, 2.091, 1.98, 1.877], "rise_of_the_valence_top_beyond_its_mean_slope_meV": [76, 36, 0, 65, 129], "what_spin–orbit_coupling_would_add_to_that_rise_meV": [1, 0, 0, -27, -43], "charge_+1": {"change_in_formation_energy_meV": [171, 83, 0, 18, 34], "the_same_at_the_conduction_band_meV": [-2, -2, 0, -93, -180], "mean_distance_from_Sn_to_its_4_nearest_As_Å": [2.584, 2.592, 2.599, 2.607, 2.615]}}, "uniaxial_stress_along_[1 1 0]": {"strain_%": [-1.0, 0.0, 1.0], "stress_GPa": [-1.19, 0.0, 1.14], "volume_change_per_unit_strain": 0.51, "band_gap_eV": [2.005, 2.091, 2.03], "rise_of_the_valence_top_beyond_its_mean_slope_meV": [62, 0, 31], "what_spin–orbit_coupling_would_add_to_that_rise_meV": [-25, 0, -3], "charge_+1": {"change_in_formation_energy_meV": [85, 0, 8], "the_same_at_the_conduction_band_meV": [-1, 0, -53], "mean_distance_from_Sn_to_its_4_nearest_As_Å": [2.596, 2.599, 2.603]}}}, "run_times": ["HSE06 relaxation and search for lower states of the perfect supercell, in the DFT code (256 atoms): 62 s on one H200.", "HSE06 relaxation and search for lower states, in the DFT code (256 atoms): 69 s on one H100.", "HSE06 relaxations and searches for lower states under strain of the perfect supercell, in the DFT code, 2 runs (256 atoms): 112 to 215 s each on one H200.", "HSE06 relaxations and searches for lower states under strain of the perfect supercell, in the DFT code (256 atoms): 128 s on one H100.", "HSE06 relaxations and searches for lower states under strain, in the DFT code (256 atoms): 427 s on one H100.", "DD-r²SCAN relaxation and search for lower states of the perfect supercell, in the DFT code (256 atoms): 93 s on one H100.", "DD-r²SCAN relaxation and search for lower states, in the DFT code (256 atoms): 83 s on one H100.", "r²SCAN relaxation and search for lower states of the perfect supercell, in the DFT code (256 atoms): 180 s on 32 vCPUs (AMD EPYC).", "r²SCAN relaxation and search for lower states, in the DFT code (256 atoms): 369 s on 32 vCPUs (Intel Xeon)."]}